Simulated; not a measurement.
{"formula": "KS2", "space_group": "I-42d", "property": "band gap", "method": {"name": "HSE06, without phonons or spin–orbit coupling, but for the values that name the coupling", "program": "dft", "known_error": "In our tests on 150 semiconductors to which it gave 1 to 4 eV, HSE06 missed the measured gap by 0.3 eV on average, and was up to about 1 eV too narrow in ionic ones."}, "notes": ["HSE06's band edges were sought on its k-mesh, at points where the ground state's bands lie at or near their edges, and where its own levels pointed to a narrower gap. So a place that symmetry doesn't fix is usually taken from those bands, and is only rough.", "Coordinates of k are in the reciprocal axes of the conventional cell."], "structure": {"cell": {"a": 10.36, "c": 12.43}, "sites": [["K", "8c", 0, 0, 0.1685], ["K", "8d", 0.2943, 0.25, 0.125], ["S", "16e", 0.0543, 0.2456, 0.2974], ["S", "16e", 0.1113, 0.6516, 0.6406]], "relaxed_in": "r²SCAN+rVV10", "starting_structure": "a guess, made by putting other elements into another crystal's structure, and relaxing or resizing it with learned potentials"}, "values": {"band_gap_eV": 3.12, "gap_type": "indirect", "valence_top_at": "near k = (0, 0, 0.68)", "conduction_bottom_at": "Γ", "least_direct_gap_eV": 3.15, "least_direct_gap_at": "near k = (0.17, 0.17, 0)", "band_gap_with_spin_orbit_eV": 3.11}, "ground_state": {"method": "r²SCAN+rVV10", "program": "dft", "energy_above_hull_meV_per_atom": 9, "band_gap_eV": 2.28, "magnetic_order": "none"}, "notes_on_the_results": {"notes": ["The gap with spin–orbit coupling is HSE06's, less the 0.01 eV that the coupling takes from the gap in r²SCAN on this structure."]}, "run_times": {"this_property": ["HSE06 single point with band energies (24 atoms, 16 k-points, bands at 4 k-points): 1.7 min on 16 vCPUs (Intel Xeon).", "r²SCAN single point, 2 runs (24 atoms): 26 s (16 k-points) and 67 s (75 k-points) on 4 vCPUs (Intel Xeon).", "r²SCAN single point with band energies, 2 runs (24 atoms, 16 k-points): 10 s (bands at 27 k-points) and 16 s (bands at 20 k-points) on 16 vCPUs.", "r²SCAN+SOC single point with band energies (24 atoms, 16 k-points, with a search for the band edges over many further k-points): 93 s on 16 vCPUs (Intel Xeon).", "Together these used 65 vCPU-minutes.", "Of these, the runs added for a study of the band edges with spin–orbit coupling (methods run: r²SCAN, r²SCAN+SOC) used 38 vCPU-minutes.", "A calculation may also rest on runs that weren't added for it."]}}